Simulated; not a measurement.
{"series": "Adsorption of BF3 on fluorinated crystalline oxides", "what_changes": "the oxide", "about": "These values are gathered from the members' own records, and the series may have further members that aren't given here. A pair of members is compared in the methods that have both. The methods disagree on it if two put it in opposite orders, each by more than any stated margin, and it's otherwise too close to tell if one is within that margin. Signs are counted likewise. A percentage is null where the mean size is within the margin. Agreement between methods doesn't show that they're right.", "quantities": [{"quantity": "adsorption energy, in eV", "methods_and_checks": ["Plane-wave PAW DFT, with one adsorbate in a periodic slab's cell. A learned potential proposed the poses, r²SCAN+rVV10 relaxed the best, and the other functionals took its lowest structure, which they relaxed again on metals and left as it was elsewhere, so another form may be lower in them. Each value is for the lowest structure found in which the adsorbate stays whole, counted from the clean slab and the free adsorbate, and is negative for binding. A member that reacted in every start, or in effect in its lowest structure, is missing. Reactions weren't searched for and no barrier was calculated, so a member with no remark on a lower product may be only metastable too. Members can also differ in their cell, as each one's coverage shows, and unlike surfaces in their slab's thickness and in how fully they're ended."], "members": [{"member": "fluorinated α-Al₂O₃(0001), with 15.3 bridging F per nm²", "note": "0.7 per nm²; no bond to the surface; its class is unchecked against measurements", "r²SCAN+rVV10": -0.26, "rev-vdW-DF2": -0.17, "RPBE-D3": -0.16, "HSE06-D3": -0.2, "ωB97M-V": -0.23}, {"member": "α-cristobalite SiO₂(101) with 4.9 F per nm²", "note": "0.6 per nm²; no bond to the surface; its class is unchecked against measurements", "r²SCAN+rVV10": -0.3, "rev-vdW-DF2": -0.19, "RPBE-D3": -0.16, "HSE06-D3": -0.21, "ωB97M-V": -0.26}, {"member": "fluorinated anatase TiO₂(101), with 5.2 terminal F and 5.2 bridging F per nm²", "note": "0.9 per nm²; no bond to the surface; its class is unchecked against measurements", "r²SCAN+rVV10": -0.3, "rev-vdW-DF2": -0.18, "RPBE-D3": -0.15, "HSE06-D3": -0.24, "ωB97M-V": -0.26}, {"member": "fluorinated wurtzite ZnO(10-10), with 11.9 F per nm²", "note": "0.7 per nm²; B bonded to the surface's O at 1.50 Å; counted from a metastable form of the clean slab; its class is unchecked against measurements", "r²SCAN+rVV10": -1.31, "rev-vdW-DF2": -0.78, "RPBE-D3": -0.44, "HSE06-D3": -0.98, "ωB97M-V": -1.21}, {"member": "fluorinated β-Ga₂O₃(010), with 2.9 terminal F and 8.7 bridging F per nm²", "note": "0.7 per nm²; B bonded to the surface's F at 1.54 Å; counted from a metastable form of the clean slab; its class is unchecked against measurements", "r²SCAN+rVV10": -1.24, "rev-vdW-DF2": -0.86, "RPBE-D3": -0.53, "HSE06-D3": -1.0, "ωB97M-V": -1.16}, {"member": "fluorinated bixbyite Y₂O₃(111), with 3.1 bridging F per nm²", "note": "0.5 per nm²; B bonded to the surface's O at 1.42 Å; its class is unchecked against measurements", "r²SCAN+rVV10": -2.86, "rev-vdW-DF2": -2.47, "RPBE-D3": -2.02, "HSE06-D3": -2.77, "ωB97M-V": -2.85}, {"member": "fluorinated monoclinic ZrO₂(-111), with 18.0 F per nm²", "note": "0.8 per nm²; F bonded to the surface's Zr at 2.23 Å, with 1 Zr–F bond of the slab opened; counted from a metastable form of the clean slab; its class is unchecked against measurements", "r²SCAN+rVV10": -0.65, "rev-vdW-DF2": -0.36, "RPBE-D3": -0.03, "HSE06-D3": -0.55, "ωB97M-V": -0.63}, {"member": "fluorinated bixbyite In₂O₃(111), with 3.4 bridging F per nm²", "note": "0.6 per nm²; B bonded to the surface's O at 1.45 Å; its class is unchecked against measurements", "r²SCAN+rVV10": -1.88, "rev-vdW-DF2": -1.39, "RPBE-D3": -0.99, "HSE06-D3": -1.69, "ωB97M-V": -1.84}, {"member": "fluorinated rutile SnO₂(110), with 4.7 terminal F and 4.7 bridging F per nm²", "note": "0.8 per nm²; no bond to the surface; its class is unchecked against measurements", "r²SCAN+rVV10": -0.45, "rev-vdW-DF2": -0.27, "RPBE-D3": -0.18, "HSE06-D3": -0.33, "ωB97M-V": -0.41}, {"member": "fluorinated monoclinic HfO₂(-111), with 18.3 F per nm²", "note": "0.8 per nm²; F bonded to the surface's Hf at 2.20 Å, with 1 Hf–F bond of the slab opened; counted from a metastable form of the clean slab; its class is unchecked against measurements", "r²SCAN+rVV10": -0.67, "rev-vdW-DF2": -0.35, "RPBE-D3": 0.0, "HSE06-D3": -0.53, "ωB97M-V": -0.63}], "agreement": {"margin": 0.05, "all methods": {"on_each_member's_sign": {"agree": 8, "disagree": 0, "too_close_to_tell": 2}, "on_each_pair's_order": {"agree": 29, "disagree": 9, "too_close_to_tell": 7}}, "rev-vdW-DF2 against r²SCAN+rVV10": {"on_each_member's_sign": {"agree": 10, "disagree": 0}, "on_each_pair's_order": {"agree": 40, "disagree": 1, "too_close_to_tell": 4}, "mean_difference": 0.29, "mean_absolute_difference_as_percent_of_the_mean_size": 29.2, "mean_absolute_difference_in_changes_between_members_as_percent_of_their_mean_size": 20.5}, "RPBE-D3 against r²SCAN+rVV10": {"on_each_member's_sign": {"agree": 8, "disagree": 0, "too_close_to_tell": 2}, "on_each_pair's_order": {"agree": 29, "disagree": 9, "too_close_to_tell": 7}, "mean_difference": 0.526, "mean_absolute_difference_as_percent_of_the_mean_size": 53.0, "mean_absolute_difference_in_changes_between_members_as_percent_of_their_mean_size": 40.7}, "HSE06-D3 against r²SCAN+rVV10": {"on_each_member's_sign": {"agree": 10, "disagree": 0}, "on_each_pair's_order": {"agree": 40, "disagree": 0, "too_close_to_tell": 5}, "mean_difference": 0.142, "mean_absolute_difference_as_percent_of_the_mean_size": 14.3, "mean_absolute_difference_in_changes_between_members_as_percent_of_their_mean_size": 10.4}, "ωB97M-V against r²SCAN+rVV10": {"on_each_member's_sign": {"agree": 10, "disagree": 0}, "on_each_pair's_order": {"agree": 40, "disagree": 0, "too_close_to_tell": 5}, "mean_difference": 0.044, "mean_absolute_difference_as_percent_of_the_mean_size": 4.4, "mean_absolute_difference_in_changes_between_members_as_percent_of_their_mean_size": 3.1}}}]}